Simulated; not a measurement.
{"series": "The ideal strength of diamond-cubic Si in shear on (1 1 1) along [1 1 -2], with a guest on 1 of 16 Si sites", "what_changes": "the guest", "about": "These values are gathered from the members' own records, and the series may have further members that aren't given here. A pair of members is compared in the methods that have both. The methods disagree on it if two put it in opposite orders, each by more than any stated margin, and it's otherwise too close to tell if one is within that margin. Signs are counted likewise. A percentage is null where the mean size is within the margin. Agreement between methods doesn't show that they're right.", "quantities": [{"quantity": "the peak stress, in GPa", "methods_and_checks": ["The ideal strength is the first peak of the true stress against the engineering strain, along a path that keeps the cell's periodicity and the symmetry that the load leaves. It is an upper bound for a crystal with no defects, and real ones usually fail far below it. But where a guest's first peak comes at under 65% of the strain of the pure host's, its path is followed on, and a clearly higher peak is given in its place, unless the cell keeps a strain of over 5% along the load, or a change in energy of over 0.2 eV, once it's unloaded from there. Each functional followed its own path in VASP 6.6.1 (a patched build), but any value of HSE06's is an estimate from a single point. Earlier instabilities were tested only in the pure host. Values of this sort haven't been checked against measurements."], "members": [{"member": "Be", "r2SCAN": 8.65, "PBEsol": 6.11, "RPBE": 7.21, "HSE06": 8.26}, {"member": "B", "r2SCAN": 9.64, "PBEsol": 6.91, "RPBE": 7.98, "HSE06": 9.07}, {"member": "C", "note": "HSE06's estimate is rough, since on its coarser k-mesh the same estimate of r²SCAN's own stress is 10% off. ", "r2SCAN": 8.81, "PBEsol": 5.99, "RPBE": 7.26, "HSE06": 9.34}, {"member": "N", "note": "In r²SCAN the peak is a later one. The stress has a first peak of 5.32 GPa at a strain of 16.2%, where the guest probably rearranges, and then climbs higher. In PBEsol the peak is a later one. The stress has a first peak of 3.41 GPa at a strain of 11.4%, where the guest probably rearranges, and then climbs higher. In RPBE the peak is a later one. The stress has a first peak of 3.96 GPa at a strain of 12.2%, where the guest probably rearranges, and then climbs higher. In r²SCAN the structure changes abruptly, or the stress dips, just past 16.2% strain and 5.32 GPa, so its highest stress may be another form's. In PBEsol the structure changes abruptly, or the stress dips, just past 11.4% strain and 3.41 GPa, so its highest stress may be another form's. In RPBE the structure changes abruptly, or the stress dips, just past 12.2% strain and 3.96 GPa, so its highest stress may be another form's. The guest's cell distorts with no load, and only one of that distortion's orientations to the load was followed.", "r2SCAN": 5.86, "RPBE": 4.85, "HSE06": 5.89}, {"member": "O", "note": "The guest's cell distorts with no load, and only one of that distortion's orientations to the load was followed. In the lower form two of the guest's neighbours leave it and bond to those of the next guests, which sparser guests wouldn't allow.", "r2SCAN": 7.56, "PBEsol": 5.44, "RPBE": 6.47, "HSE06": 7.93}, {"member": "Mg", "note": "In PBEsol the peak is a later one. The stress has a first peak of 1.25 GPa at a strain of 4.8%, where the guest probably rearranges, and then climbs higher. In PBEsol the structure changes abruptly, or the stress dips, just past 4.8% strain and 1.25 GPa, so its highest stress may be another form's. ", "r2SCAN": 6.15, "PBEsol": 3.69, "RPBE": 5.06, "HSE06": 6.07}, {"member": "Al", "r2SCAN": 8.21, "PBEsol": 5.83, "RPBE": 6.87, "HSE06": 8.51}, {"member": "S", "note": "In PBEsol the peak is a later one. The guest's cell distorts with no load, and only one of that distortion's orientations to the load was followed. In the lower form two of the guest's neighbours leave it and bond to those of the next guests, which sparser guests wouldn't allow.", "r2SCAN": 7.2, "PBEsol": 4.91, "RPBE": 6.09, "HSE06": 7.37}, {"member": "Ti", "note": "HSE06's estimate is rough, since on its coarser k-mesh the same estimate of r²SCAN's own stress is 11% off. In r²SCAN the structure changes abruptly, or the stress dips, just past 20.6% strain and 6.2 GPa, so its highest stress may be another form's. In PBEsol the structure changes abruptly, or the stress dips, just past 10.5% strain and 3.16 GPa, so its highest stress may be another form's. In PBEsol the pure host peaks at a very different strain, so the change may compare unlike ways of failing. The functionals peak at very different strains, so they may not fail in the same way. ", "r2SCAN": 6.21, "PBEsol": 3.24, "RPBE": 5.2, "HSE06": 6.37}, {"member": "Zn", "r2SCAN": 8.03, "PBEsol": 5.65, "RPBE": 6.62, "HSE06": 8.16}, {"member": "Ga", "note": "HSE06's estimate is rough, since on its coarser k-mesh the same estimate of r²SCAN's own stress is 8% off. ", "r2SCAN": 8.47, "PBEsol": 6.13, "RPBE": 7.03, "HSE06": 9.02}, {"member": "Ge", "note": "HSE06's estimate is rough, since on its coarser k-mesh the same estimate of r²SCAN's own stress is 10% off. ", "r2SCAN": 9.24, "PBEsol": 6.56, "RPBE": 7.62, "HSE06": 9.64}, {"member": "As", "note": "HSE06's estimate is rough, since on its coarser k-mesh the same estimate of r²SCAN's own stress is 8% off. ", "r2SCAN": 8.72, "PBEsol": 5.97, "RPBE": 7.09, "HSE06": 9.99}, {"member": "Se", "note": "In r²SCAN the peak is a later one. The stress has a first peak of 5.53 GPa at a strain of 15.3%, where the guest probably rearranges, and then climbs higher. In PBEsol the peak is a later one. The stress has a first peak of 1.3 GPa at a strain of 3.9%, where the guest probably rearranges, and then climbs higher. In RPBE the peak is a later one. HSE06's estimate is rough, since on its coarser k-mesh the same estimate of r²SCAN's own stress is 8% off. In r²SCAN the structure changes abruptly, or the stress dips, just past 15.3% strain and 5.53 GPa, so its highest stress may be another form's. In PBEsol the structure changes abruptly, or the stress dips, just past 3.9% strain and 1.3 GPa, so its highest stress may be another form's. The guest's cell distorts with no load, and only one of that distortion's orientations to the load was followed. In the lower form two of the guest's neighbours leave it and bond to those of the next guests, which sparser guests wouldn't allow.", "r2SCAN": 7.34, "PBEsol": 5.06, "RPBE": 6.2, "HSE06": 7.39}, {"member": "In", "r2SCAN": 7.52, "PBEsol": 5.36, "RPBE": 6.21, "HSE06": 7.64}, {"member": "Sn", "r2SCAN": 8.23, "PBEsol": 5.93, "RPBE": 6.85, "HSE06": 8.45}, {"member": "Sb", "note": "The peak is far out, so a distortion that the path forbids may well set in much earlier. ", "r2SCAN": 8.19, "PBEsol": 5.57, "RPBE": 6.6, "HSE06": 8.02}, {"member": "Te", "note": "In r²SCAN the peak is a later one. The stress has a first peak of 3.19 GPa at a strain of 8.8%, where the guest probably rearranges, and then climbs higher. In PBEsol the peak is a later one. The stress has a first peak of 2.71 GPa at a strain of 11.6%, where the guest probably rearranges, and then climbs higher. In RPBE the peak is a later one. The stress has a first peak of 3.35 GPa at a strain of 12.7%, where the guest probably rearranges, and then climbs higher. HSE06's estimate is rough, since on its coarser k-mesh the same estimate of r²SCAN's own stress is 14% off. The peak is far out, so a distortion that the path forbids may well set in much earlier. In r²SCAN the structure changes abruptly, or the stress dips, just past 8.8% strain and 3.19 GPa, so its highest stress may be another form's. In PBEsol the structure changes abruptly, or the stress dips, just past 11.6% strain and 2.71 GPa, so its highest stress may be another form's. In RPBE the structure changes abruptly, or the stress dips, just past 3.0% strain and 1.01 GPa, so its highest stress may be another form's. The guest's cell distorts with no load, and only one of that distortion's orientations to the load was followed. In the lower form two of the guest's neighbours leave it and bond to those of the next guests, which sparser guests wouldn't allow.", "r2SCAN": 7.62, "PBEsol": 4.93, "RPBE": 6.1, "HSE06": 8.17}, {"member": "Pb", "note": "HSE06's estimate is rough, since on its coarser k-mesh the same estimate of r²SCAN's own stress is 7% off. ", "r2SCAN": 7.62, "PBEsol": 5.42, "RPBE": 6.3, "HSE06": 7.77}, {"member": "Bi", "note": "The peak is far out, so a distortion that the path forbids may well set in much earlier. ", "r2SCAN": 7.75, "PBEsol": 5.09, "RPBE": 6.1, "HSE06": 7.54}]}, {"quantity": "the peak stress's change from the pure host's, in per cent", "methods_and_checks": ["The ideal strength is the first peak of the true stress against the engineering strain, along a path that keeps the cell's periodicity and the symmetry that the load leaves. It is an upper bound for a crystal with no defects, and real ones usually fail far below it. But where a guest's first peak comes at under 65% of the strain of the pure host's, its path is followed on, and a clearly higher peak is given in its place, unless the cell keeps a strain of over 5% along the load, or a change in energy of over 0.2 eV, once it's unloaded from there. Each functional followed its own path in VASP 6.6.1 (a patched build), but any value of HSE06's is an estimate from a single point. Earlier instabilities were tested only in the pure host. Values of this sort haven't been checked against measurements."], "members": [{"member": "Be", "PBEsol": -8.8, "RPBE": -7.6}, {"member": "B", "PBEsol": 3.2, "RPBE": 2.3}, {"member": "C", "note": "HSE06's estimate is rough, since on its coarser k-mesh the same estimate of r²SCAN's own stress is 10% off. ", "PBEsol": -10.7}, {"member": "N", "note": "In r²SCAN the peak is a later one. The stress has a first peak of 5.32 GPa at a strain of 16.2%, where the guest probably rearranges, and then climbs higher. In PBEsol the peak is a later one. The stress has a first peak of 3.41 GPa at a strain of 11.4%, where the guest probably rearranges, and then climbs higher. In RPBE the peak is a later one. The stress has a first peak of 3.96 GPa at a strain of 12.2%, where the guest probably rearranges, and then climbs higher. In r²SCAN the structure changes abruptly, or the stress dips, just past 16.2% strain and 5.32 GPa, so its highest stress may be another form's. In PBEsol the structure changes abruptly, or the stress dips, just past 11.4% strain and 3.41 GPa, so its highest stress may be another form's. In RPBE the structure changes abruptly, or the stress dips, just past 12.2% strain and 3.96 GPa, so its highest stress may be another form's. The guest's cell distorts with no load, and only one of that distortion's orientations to the load was followed.", "r2SCAN": -38.0, "RPBE": -37.9}, {"member": "O", "note": "The guest's cell distorts with no load, and only one of that distortion's orientations to the load was followed. In the lower form two of the guest's neighbours leave it and bond to those of the next guests, which sparser guests wouldn't allow.", "r2SCAN": -20.1, "PBEsol": -18.8, "RPBE": -17.1}, {"member": "Mg", "note": "In PBEsol the peak is a later one. The stress has a first peak of 1.25 GPa at a strain of 4.8%, where the guest probably rearranges, and then climbs higher. In PBEsol the structure changes abruptly, or the stress dips, just past 4.8% strain and 1.25 GPa, so its highest stress may be another form's. ", "r2SCAN": -35.0, "PBEsol": -45.0, "RPBE": -35.2}, {"member": "Al", "RPBE": -12.0}, {"member": "S", "note": "In PBEsol the peak is a later one. The guest's cell distorts with no load, and only one of that distortion's orientations to the load was followed. In the lower form two of the guest's neighbours leave it and bond to those of the next guests, which sparser guests wouldn't allow.", "r2SCAN": -23.9, "PBEsol": -26.7, "RPBE": -21.9}, {"member": "Ti", "note": "HSE06's estimate is rough, since on its coarser k-mesh the same estimate of r²SCAN's own stress is 11% off. In r²SCAN the structure changes abruptly, or the stress dips, just past 20.6% strain and 6.2 GPa, so its highest stress may be another form's. In PBEsol the structure changes abruptly, or the stress dips, just past 10.5% strain and 3.16 GPa, so its highest stress may be another form's. In PBEsol the pure host peaks at a very different strain, so the change may compare unlike ways of failing. The functionals peak at very different strains, so they may not fail in the same way. ", "r2SCAN": -34.4, "PBEsol": -51.7, "RPBE": -33.3}, {"member": "Zn", "PBEsol": -15.7, "RPBE": -15.2}, {"member": "Ga", "note": "HSE06's estimate is rough, since on its coarser k-mesh the same estimate of r²SCAN's own stress is 8% off. ", "PBEsol": -8.5, "RPBE": -10.0}, {"member": "Ge", "note": "HSE06's estimate is rough, since on its coarser k-mesh the same estimate of r²SCAN's own stress is 10% off. ", "r2SCAN": -2.3, "PBEsol": -2.0, "RPBE": -2.3}, {"member": "As", "note": "HSE06's estimate is rough, since on its coarser k-mesh the same estimate of r²SCAN's own stress is 8% off. ", "PBEsol": -10.9, "RPBE": -9.1}, {"member": "Se", "note": "In r²SCAN the peak is a later one. The stress has a first peak of 5.53 GPa at a strain of 15.3%, where the guest probably rearranges, and then climbs higher. In PBEsol the peak is a later one. The stress has a first peak of 1.3 GPa at a strain of 3.9%, where the guest probably rearranges, and then climbs higher. In RPBE the peak is a later one. HSE06's estimate is rough, since on its coarser k-mesh the same estimate of r²SCAN's own stress is 8% off. In r²SCAN the structure changes abruptly, or the stress dips, just past 15.3% strain and 5.53 GPa, so its highest stress may be another form's. In PBEsol the structure changes abruptly, or the stress dips, just past 3.9% strain and 1.3 GPa, so its highest stress may be another form's. The guest's cell distorts with no load, and only one of that distortion's orientations to the load was followed. In the lower form two of the guest's neighbours leave it and bond to those of the next guests, which sparser guests wouldn't allow.", "r2SCAN": -22.4, "PBEsol": -24.5, "RPBE": -20.5}, {"member": "In", "r2SCAN": -20.4, "PBEsol": -20.0, "RPBE": -20.4}, {"member": "Sn", "PBEsol": -11.5, "RPBE": -12.2}, {"member": "Sb", "note": "The peak is far out, so a distortion that the path forbids may well set in much earlier. ", "r2SCAN": -13.4, "PBEsol": -16.8, "RPBE": -15.4}, {"member": "Te", "note": "In r²SCAN the peak is a later one. The stress has a first peak of 3.19 GPa at a strain of 8.8%, where the guest probably rearranges, and then climbs higher. In PBEsol the peak is a later one. The stress has a first peak of 2.71 GPa at a strain of 11.6%, where the guest probably rearranges, and then climbs higher. In RPBE the peak is a later one. The stress has a first peak of 3.35 GPa at a strain of 12.7%, where the guest probably rearranges, and then climbs higher. HSE06's estimate is rough, since on its coarser k-mesh the same estimate of r²SCAN's own stress is 14% off. The peak is far out, so a distortion that the path forbids may well set in much earlier. In r²SCAN the structure changes abruptly, or the stress dips, just past 8.8% strain and 3.19 GPa, so its highest stress may be another form's. In PBEsol the structure changes abruptly, or the stress dips, just past 11.6% strain and 2.71 GPa, so its highest stress may be another form's. In RPBE the structure changes abruptly, or the stress dips, just past 3.0% strain and 1.01 GPa, so its highest stress may be another form's. The guest's cell distorts with no load, and only one of that distortion's orientations to the load was followed. In the lower form two of the guest's neighbours leave it and bond to those of the next guests, which sparser guests wouldn't allow.", "r2SCAN": -19.4, "PBEsol": -26.5, "RPBE": -21.9}, {"member": "Pb", "note": "HSE06's estimate is rough, since on its coarser k-mesh the same estimate of r²SCAN's own stress is 7% off. ", "r2SCAN": -19.4, "PBEsol": -19.1, "RPBE": -19.3}, {"member": "Bi", "note": "The peak is far out, so a distortion that the path forbids may well set in much earlier. ", "r2SCAN": -18.0, "PBEsol": -24.0, "RPBE": -21.9}]}]}